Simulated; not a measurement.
{"formula": "Ba3AgSbO6", "space_group": "R-3c", "property": "Raman spectrum", "method": {"name": "harmonic modes at Γ, from force constants, Born charges and Raman tensors by perturbation theory in r²SCAN, with Placzek's formula for a powder's areas at 532 nm and 300 K, off resonance", "program": "The DFT code, with our own scripts for the modes, their symmetries and their areas", "known_error": "In our tests on 40 insulators, half of 110 measured Raman lines were met within 1.4%, and nine in ten within 7%; the line of largest area was the one that is measured strongest in 8 of 10 crystals (whose spectra we took from memory), and no efficiency was set against a measured one."}, "notes": ["Strongest means of largest area. Widths aren't calculated, and a narrow line may stand taller.", "Only a few kinds of bond are examined in naming a mode's motion, so it may also stretch others.", "The values leave out spin–orbit coupling.", "The remaining notes are on the crystal's structure and ground state.", "r²SCAN puts Cu's and Ag's filled d levels too high, so such a compound's gap is typically 0.8 to 1.5 eV too narrow, and can close."], "caution": "Some of these results are doubtful; see the notes after them.", "values": {"lines_allowed_by_symmetry": 14, "strongest_line_cm-1": 605, "strongest_line_percent_of_area": 42, "strongest_line_efficiency_1e-9_per_cm_per_sr": 110, "total_efficiency_1e-9_per_cm_per_sr": 260, "lines": [{"frequency_cm-1": 48, "symmetry": "Eg", "area_percent_of_strongest": null, "kinetic_energy_and_motion": "Ag 93%"}, {"frequency_cm-1": 84, "symmetry": "A1g", "area_percent_of_strongest": 10, "kinetic_energy_and_motion": "Ba 100%"}, {"frequency_cm-1": 94, "symmetry": "Eg", "area_percent_of_strongest": 1, "kinetic_energy_and_motion": "Ba 96%"}, {"frequency_cm-1": 117, "symmetry": "Eg", "area_percent_of_strongest": 9, "kinetic_energy_and_motion": "Ba 97%"}, {"frequency_cm-1": 130, "symmetry": "Eg", "area_percent_of_strongest": 20, "kinetic_energy_and_motion": "Ba 92%"}, {"frequency_cm-1": 163, "symmetry": "Eg", "area_percent_of_strongest": 19, "kinetic_energy_and_motion": "O 97%; turns SbO₆ groups"}, {"frequency_cm-1": 188, "symmetry": "Eg", "area_percent_of_strongest": 7, "kinetic_energy_and_motion": "O 93%; turns SbO₆ groups"}, {"frequency_cm-1": 190, "symmetry": "A1g", "area_percent_of_strongest": 4, "kinetic_energy_and_motion": "O 100%; turns SbO₆ groups"}, {"frequency_cm-1": 354, "symmetry": "Eg", "area_percent_of_strongest": 7, "kinetic_energy_and_motion": "O 100%; bends SbO₆ groups"}, {"frequency_cm-1": 374, "symmetry": "Eg", "area_percent_of_strongest": 14, "kinetic_energy_and_motion": "O 100%; bends SbO₆ groups"}, {"frequency_cm-1": 417, "symmetry": "A1g", "area_percent_of_strongest": 2, "kinetic_energy_and_motion": "O 100%; bends SbO₆ groups"}, {"frequency_cm-1": 468, "symmetry": "Eg", "area_percent_of_strongest": 19, "kinetic_energy_and_motion": "O 100%; stretches Sb–O antisymmetrically"}, {"frequency_cm-1": 497, "symmetry": "Eg", "area_percent_of_strongest": 26, "kinetic_energy_and_motion": "O 100%; stretches Sb–O antisymmetrically"}, {"frequency_cm-1": 605, "symmetry": "A1g", "area_percent_of_strongest": 100, "kinetic_energy_and_motion": "O 100%; stretches Sb–O symmetrically"}], "optical_modes_by_where_symmetry_allows_them": {"Raman": "4A1g + 10Eg", "infrared": "6A2u + 11Eu", "neither Raman nor infrared": "5A1u + 6A2g"}, "mean_electronic_permittivity": 4.03}, "structure": {"cell": {"a": 10.209, "c": 12.312}, "sites": [["Ag", "6a", 0, 0, 0.25], ["Ba", "18e", 0.3474, 0, 0.25], ["Sb", "6b", 0, 0, 0], ["O", "36f", 0.0161, 0.1686, 0.4051]], "relaxed_in": "r²SCAN", "starting_structure": "a guess, made by putting other elements into another crystal's structure, and relaxing or resizing it with learned potentials"}, "ground_state": {"method": "r²SCAN", "program": "dft", "energy_above_hull_meV_per_atom": 0, "magnetic_order": "none"}, "notes_on_the_results": {"notes": ["Its lines under 50 cm⁻¹ aren't counted among the strongest, in the shares or in the efficiencies. They lie close to the laser's own line, and their areas go nearly as the inverse square of an unsure frequency. As calculated, and in percent of the strongest line above 50 cm⁻¹, the area is 1 at 48 cm⁻¹.", "In the vibration at 605 cm⁻¹, with the largest move of an atom taken as 0.1 Å, the first-order changes of length include +0.10 Å for Sb–O (2.02 Å long) and −0.10 to 0.00 Å for Ba–O (2.70 to 2.97 Å long, and changing most at 2.70).", "With a least direct gap of only 2.89 eV in r²SCAN, the Raman strengths are rough, and in our test a gap of 1.2 eV gave ZnO the wrong strongest line. They grow fast as a gap narrows, so any error in the gap shows in them, and a laser of 2.33 eV that is near the real gap, or above it, gives other strengths, by resonance.", "A separate calculation of its harmonic spectrum, by frozen waves, found no imaginary mode at its own wavevectors."]}, "run_times": {"this_property": ["r²SCAN DFPT Γ-point phonons, permittivity and Born charges with their ground state (22 atoms, 54 k-points, further k-points of its own for the field's response): 59 s on 16 vCPUs (AMD EPYC).", "r²SCAN DFPT Raman tensors and χ⁽²⁾ with their ground state (22 atoms, 4×4×4 k-mesh, further k-points of its own for the field's response): 3.1 min on 16 vCPUs (Intel Xeon).", "Together these used 65 vCPU-minutes."]}}